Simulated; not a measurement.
{"formula": "Sr4SnTe5", "space_group": "I4", "property": "phonon spectrum", "method": {"name": "harmonic phonons by finite displacements in r²SCAN+rVV10", "program": "The DFT code for the forces and phonopy 4.13 for the interpolation, with our own scripts for the force constants and sums", "known_error": "In our tests of r²SCAN on insulators without moments, the highest optical frequency at Γ, without any longitudinal shift, was typically 1.3% from the measured one (91 crystals) and the entropy at 298 K 1.2% (62), with nine in ten within about 6 and 4%, but one soft polar mode was 30% too low."}, "notes": ["The force constants are from frozen waves at 4 distinct wavevectors, on a superlattice that is at least 13 Å across.", "The LO–TO splitting is from Born charges and ε∞ found by perturbation theory with r²SCAN.", "The optical frequencies at Γ are without the shift of the longitudinal modes.", "The sums over the modes are given whether or not the crystal survives to each temperature, and leave out anharmonicity and thermal expansion.", "An instability between the calculated wavevectors could be missed, as could a weak one to a uniform strain.", "The Debye temperature is that of a Debye spectrum with the same mean frequency, and can lie far from the usual one, which rests on the sound waves.", "The dispersion's lines are in the reciprocal axes of the conventional cell, and run from Γ up to the wave that doubles the primitive cell. A point with * is interpolated, which is least sure for the lowest branches, and can make a real mode imaginary. At ζ = 0 the longitudinal modes have their shift for that direction.", "Wavevectors q are in the reciprocal axes of the conventional cell. After ≡ comes the shortest equivalent one.", "The values leave out spin–orbit coupling.", "The remaining notes are on the crystal's structure and ground state.", "The gap in r²SCAN+rVV10 is typically 20 to 30% too narrow, by our tests."], "structure": {"cell": {"a": 10.467, "c": 6.631}, "sites": [["Sr", "8c", 0.0996, 0.3, 0], ["Sn", "2a", 0, 0, 0.4781], ["Te", "2a", 0, 0, 0.0229], ["Te", "8c", 0.0982, 0.2948, 0.4993]], "relaxed_in": "r²SCAN+rVV10", "starting_structure": "a guess, made by putting other elements into a known structure and scaling its cell"}, "values": {"has_imaginary_modes": false, "highest_frequency_cm-1": 163, "optical_frequencies_at_gamma_cm-1": [49, 57, 57, 57, 60, 60, 77, 77, 78, 78, 81, 87, 92, 92, 93, 113, 119, 119, 119, 128, 128, 130, 130, 131, 132, 132, 132], "highest_longitudinal_frequency_at_gamma_cm-1": 163, "frequencies_at_zone_boundary_cm-1": {"q = (1/2, 1/2, 0)": [33, 34, 44, 45, 46, 51, 60, 62, 64, 67, 70, 70, 80, 80, 89, 89, 91, 94, 111, 117, 118, 128, 128, 129, 130, 132, 132, 134, 146, 149], "q = (0, 0, 1) ≡ (1, 0, 0)": [40, 41, 41, 44, 48, 48, 52, 52, 56, 57, 68, 68, 69, 89, 97, 98, 106, 106, 111, 116, 119, 119, 129, 129, 130, 133, 134, 134, 134, 135], "q = (1/2, 0, 1/2)": [45, 50, 52, 56, 60, 64, 67, 71, 74, 81, 82, 89, 91, 98, 99, 100, 101, 103, 106, 108, 112, 118, 120, 125, 128, 128, 135, 141, 145, 146]}, "dispersion_cm-1": {"(ζ, 0, 0)": {"ζ = 0": [0, 0, 0, 49, 57, 57, 57, 60, 68, 77, 77, 78, 81, 83, 87, 92, 93, 97, 113, 119, 119, 124, 127, 128, 130, 131, 132, 132, 132, 163], "ζ = 1/2*": [25, 29, 42, 46, 50, 52, 56, 59, 64, 66, 72, 75, 78, 82, 88, 89, 94, 103, 107, 119, 123, 123, 128, 130, 130, 131, 133, 134, 134, 153], "ζ = 1": [40, 41, 41, 44, 48, 48, 52, 52, 56, 57, 68, 68, 69, 89, 97, 98, 106, 106, 111, 116, 119, 119, 129, 129, 130, 133, 134, 134, 134, 135]}, "(ζ, ζ, 0)": {"ζ = 0": [0, 0, 0, 49, 57, 57, 57, 60, 68, 77, 77, 78, 81, 83, 87, 92, 93, 97, 113, 119, 119, 124, 127, 128, 130, 131, 132, 132, 132, 163], "ζ = 1/4*": [18, 26, 41, 45, 49, 58, 60, 61, 63, 63, 71, 74, 76, 85, 87, 96, 96, 100, 111, 115, 118, 127, 128, 128, 131, 131, 132, 133, 136, 159], "ζ = 1/2": [33, 34, 44, 45, 46, 51, 60, 62, 64, 67, 70, 70, 80, 80, 89, 89, 91, 94, 111, 117, 118, 128, 128, 129, 130, 132, 132, 134, 146, 149]}, "(0, 0, ζ)": {"ζ = 0": [0, 0, 0, 49, 57, 57, 57, 60, 60, 77, 77, 78, 78, 85, 87, 92, 92, 100, 113, 119, 119, 119, 127, 130, 130, 131, 132, 132, 132, 161], "ζ = 1/2*": [33, 34, 53, 57, 60, 69, 70, 70, 72, 86, 88, 89, 90, 99, 99, 100, 100, 105, 108, 111, 112, 119, 122, 127, 127, 132, 137, 138, 139, 140], "ζ = 1": [40, 41, 41, 44, 48, 48, 52, 52, 56, 57, 68, 68, 69, 89, 97, 98, 106, 106, 111, 116, 119, 119, 129, 129, 130, 133, 134, 134, 134, 135]}}, "density_of_states": {"bin_width_cm-1": 10, "percent_of_modes": [0, 0, 1, 3, 6, 10, 10, 9, 9, 9, 7, 10, 11, 11, 4, 2, 0]}, "mean_frequency_cm-1": 94, "mean_frequency_by_element_cm-1": {"Sr": 107, "Sn": 72, "Te": 88}, "debye_temperature_of_the_mean_frequency_K": 180, "widest_gap_cm-1": 0, "zero_point_energy_meV_per_atom": 17.4, "vibrational_free_energy_meV_per_atom": {"50 K": 16, "100 K": 8, "200 K": -23, "298 K": -66, "600 K": -243, "1000 K": -537}, "vibrational_entropy_J_per_K_mol_atoms": {"50 K": 8.7, "100 K": 21.3, "200 K": 37.2, "298 K": 46.8, "600 K": 64.1, "1000 K": 76.8}, "isochoric_heat_capacity_J_per_K_mol_atoms": {"50 K": 14.3, "100 K": 21.2, "200 K": 23.9, "298 K": 24.5, "600 K": 24.8, "1000 K": 24.9}, "isochoric_specific_heat_at_298_K_J_per_g_K": 0.221, "mean_on_site_force_constant_N_per_m": {"Sr": 64, "Sn": 43, "Te": 64}, "rms_displacement_along_one_axis_at_298_K_Å": {"Sr": 0.114, "Sn": 0.137, "Te": 0.112}, "rms_displacement_along_one_axis_at_0_K_Å": {"Sr": 0.046, "Sn": 0.048, "Te": 0.042}, "rms_displacement_by_axis_at_298_K_Å": {"Sr": {"c": 0.113, "perpendicular to c": 0.114}, "Sn": {"c": 0.133, "perpendicular to c": 0.139}, "Te": {"c": 0.114, "perpendicular to c": 0.111}}}, "ground_state": {"method": "r²SCAN+rVV10", "program": "dft", "energy_above_hull_meV_per_atom": 23, "magnetic_order": "none"}, "notes_on_the_results": {"notes": ["The zone's boundary is listed only where a wave doubles the cell. The softest mode there has 59% of its kinetic energy on Te and 40% on Sr, and moves the atoms mostly along c.", "The spectrum has no gap wider than 6 cm⁻¹."]}, "run_times": {"this_property": ["r²SCAN+rVV10 single point, 72 runs: from 10 s (10 atoms, 128 k-points) to 1.7 min (20 atoms, 64 k-points) on 16 vCPUs, summing to 54 min.", "r²SCAN DFPT permittivity and Born charges with their ground state (10 atoms, 45 k-points, 7×7×7 k-mesh for the density and further k-points of its own for the field's response): 98 s on 16 vCPUs (AMD EPYC).", "phonopy, phonon spectrum and thermal properties from given force constants (10 atoms): 3 s on 4 vCPUs (AMD EPYC).", "phonopy, phonon density of states from given force constants (10 atoms): 2 s on 4 vCPUs (AMD EPYC).", "phonopy, phonon dispersion from given force constants (10 atoms): 2 s on 4 vCPUs (AMD EPYC).", "Together these used 15 vCPU-hours."]}}